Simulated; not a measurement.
{"formula": "Ra3GaO5", "space_group": "I4/mcm", "property": "magnetic ground state among collinear orders", "method": {"name": "r²SCAN", "program": "dft", "known_error": "On oxides and halides that come out as metals without a U in our tests, it told rightly whether a magnet has a net moment or is an antiferromagnet in 25 of 44, and gave moments to 32 of 38 that have no magnetic order."}, "notes": ["The moments are spins alone, and a site's is that within a sphere whose radius is about 0.4 of its atom's shortest bond.", "A label such as O1 counts that element's sites, in the structure's order.", "The values with spin–orbit coupling rest on a further run, with no atom moved and the spins started along c. All the others leave it out.", "Nearly all the compounds of Ra from which the hull is built are copies of like elements' compounds, so a missing competing phase is likelier than usual.", "r²SCAN can give a metal moments that are too large, or that the real one lacks, and can choose the wrong order."], "caution": "Some of these results are doubtful; see the notes after them.", "values": {"magnetic_order": "ferromagnetic", "kind_of_order_is_decided_in_this_method": true, "net_moment_μB_per_formula_unit": 1.0, "magnetisation_T": 0.07, "site_moments_μB": {"O1": 0.49, "O2": 0.11}, "spin_polarisation_at_fermi_level_percent": -100, "whole_band_gap_of_the_insulating_spin_eV": 4.54, "with_spin_orbit": {"sizes_of_spin_moments_μB": {"O": {"from": 0.1, "to": 0.49}}, "net_spin_moment_μB_per_formula_unit": 0.95}, "without_it_on_the_same_k_points": {"sizes_of_spin_moments_μB": {"O": {"from": 0.11, "to": 0.49}}, "net_spin_moment_μB_per_formula_unit": 1.0}, "list_of_orders": [{"order": "parallel spins", "energy_meV_per_magnetic_atom": 0}, {"order": "spins opposed in none of the O1–O1 pairs at 5.27 Å and half at 6.03 Å", "energy_meV_per_magnetic_atom": 15.7}, {"order": "spins opposed in none of the O1–O1 pairs at 5.27 Å and all at 6.03 Å", "energy_meV_per_magnetic_atom": 34}, {"order": "spins opposed in half of the O1–O1 pairs at 5.27 Å and none at 6.03 Å", "energy_meV_per_magnetic_atom": 52}, {"order": "spins opposed in all of the O1–O1 pairs at 5.27 Å and none at 6.03 Å (0.2 μB on O)", "energy_meV_per_magnetic_atom": 122}]}, "structure": {"cell": {"a": 7.448, "c": 12.054}, "sites": [["Ra", "4a", 0, 0, 0.25], ["Ra", "8h", 0.1758, 0.6758, 0], ["Ga", "4b", 0, 0.5, 0.25], ["O", "4c", 0, 0, 0], ["O", "16l", 0.1369, 0.6369, 0.3469]], "relaxed_in": "r²SCAN", "starting_structure": "a guess, made by putting other elements into another crystal's structure, with its cell estimated from like compounds, by learned potentials and a fit to DFT's volumes"}, "ground_state": {"method": "r²SCAN", "program": "dft", "energy_above_hull_meV_per_atom": 47}, "notes_on_the_results": {"notes": ["By their coarse meshes of k-points, the list's energies can be several meV off.", "The polarisation is averaged over about 0.1 eV, and is negative since it favours the minority spin.", "This is the lowest state found from nine collinear starts. The list's distances and energies, per magnetic atom, are from rougher runs with fewer k-points, on the structure relaxed from parallel spins. With the full k-points, and relaxed only where that promised a gain, the best other state of short period (spins opposed in none of the pairs at 5.27 Å and all at 6.03 Å) lies 34 meV per magnetic atom higher. An order that turns over less often, as with two layers up and two down, or unevenly, as with one spin in four, lies closer to parallel spins, at +13.4 meV per magnetic atom with the full k-points, but isn't counted as the best other state. The list leaves out further states, from +54 up. The atoms that count as magnetic here are 1/5 of the O.", "It is a half-metal, with its gap in the majority spin. The crystal's carriers and moments are those of holes in its anions' p bands. A functional without exact exchange spreads such holes too far, and so can a hybrid on the same symmetric structure. A real crystal would probably trap them, on single anions or in bonds between two, and not be a magnetic metal."]}}